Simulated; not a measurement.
{"formula": "La2Cr3O12", "space_group": "Fddd", "property": "elastic stiffness", "method": {"name": "r²SCAN, from the stresses under strains of about 1% with the atoms relaxed, at 0 K", "program": "dft", "known_error": "In our tests of r²SCAN on semiconductors and insulators without moments, the bulk modulus was typically 6% from the measured one (167 crystals), and the shear modulus 4%, mostly too high (57)."}, "notes": ["The constants are the independent ones, in Voigt's notation, with x along a and y in the plane of a and b.", "The first three moduli are a polycrystal's, as Hill's means of Reuss's and Voigt's bounds, and they give the sound speeds and the Debye temperature. The hydrostatic bulk modulus is a single crystal's, in the limit of zero pressure. The minimum conductivity is Cahill's estimate of what vibrations alone would carry in the same solid fully disordered, at high temperature, and isn't the crystal's.", "An elastically stable crystal can still have unstable vibrations.", "The remaining notes are on the crystal's structure and ground state.", "In a chromate or an alkali metal's vanadate, the gap in r²SCAN can be too wide, as four were by 15 to 23% in our tests."], "caution": "Some of these results are doubtful; see the notes after them.", "values": {"bulk_modulus_GPa": 61.9, "shear_modulus_GPa": 19.6, "young_modulus_GPa": 53.3, "poisson_ratio": 0.36, "elastically_stable": true, "elastic_constants_GPa": {"C11": 174, "C12": 40.2, "C13": 36.4, "C22": 74.0, "C23": 60.0, "C33": 63.7, "C44": 37.4, "C55": 14.7, "C66": 22.0}, "density_g_per_cm3": 3.87, "hydrostatic_bulk_modulus_GPa": 58.8, "bulk_modulus_bounds_GPa": [58.8, 65.0], "shear_modulus_bounds_GPa": [12.8, 26.5], "universal_anisotropy_index": 5.5, "bulk_over_shear_modulus": 3.15, "young_moduli_along_x_y_z_GPa": [152, 17.3, 15.0], "linear_compressibilities_along_x_y_z_per_TPa": [2.7, 2.41, 11.9], "longitudinal_sound_speed_km_per_s": 4.77, "transverse_sound_speed_km_per_s": 2.25, "mean_sound_speed_km_per_s": 2.53, "debye_temperature_K": 301, "minimum_lattice_thermal_conductivity_W_per_m_K": 0.82}, "structure": {"origin_choice": 2, "cell": {"a": 6.494, "b": 10.489, "c": 31.517}, "sites": [["La", "16g", 0.125, 0.125, 0.2961], ["Cr", "8a", 0.125, 0.125, 0.125], ["Cr", "16g", 0.125, 0.125, 0.4613], ["O", "32h", 0.019, 0.2847, 0.3448], ["O", "32h", 0.0243, 0.2881, 0.6823], ["O", "32h", 0.0398, 0.2881, 0.0101]], "relaxed_in": "r²SCAN", "starting_structure": "a guess, made by putting other elements into another crystal's structure, and relaxing or resizing it with learned potentials"}, "ground_state": {"method": "r²SCAN", "program": "dft", "energy_above_hull_meV_per_atom": 0, "magnetic_order": "none"}, "notes_on_the_results": {"notes": ["The crystal is so anisotropic that its polycrystal's shear modulus, and what follows from that, is only a rough guide."]}, "run_times": {"this_property": ["r²SCAN relaxation in a fixed cell for the elastic constants, 7 runs (34 atoms, 36 k-points): from 18 s (2 steps) to 49 s (5 steps) on 16 vCPUs, summing to 4.2 min."]}}